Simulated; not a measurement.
{"series": "Selective deposition: Mo(CO)₆ [hexacarbonylmolybdenum] on a layer of PhNMe₂ [N,N-dimethylaniline] on each surface", "what_changes": "the surface", "about": "These values are gathered from the members' own records, and the series may have further members that aren't given here. A pair of members is compared in the methods that have both. The methods disagree on it if two put it in opposite orders, each by more than any stated margin, and it's otherwise too close to tell if one is within that margin. Signs are counted likewise. A percentage is null where the mean size is within the margin. Agreement between methods doesn't show that they're right.", "quantities": [{"quantity": "the whole precursor's adsorption energy on the full layer, in eV", "methods_and_checks": ["Plane-wave PAW DFT on slabs in the DFT code. Learned potentials proposed the structures, r²SCAN+rVV10 converged them, and any other method is a single point on those. Energies have no zero-point terms. Each member has the fastest of its searched reactions, by transition-state theory at 250 °C and 10 Pa, so the sort can change along the series. A product can fall back until its by-product leaves, or until a further step uses it up, which is assumed to take a second. An H atom that splits off an arriving molecule on a metal is assumed not to return. The layer is one packing in a small periodic cell, on an ideal slab, and a missing molecule repeats in every cell. A real layer has a range of gaps, and boundaries and dirt, and can spread aside to make room. A co-reactant can also change it, as by hydrolysing a silane's remaining ligands. So these numbers don't say whether a real film grows. No barrier in a layer has been checked against a measurement. Forty cases on layers were searched again, from another seed and with twice the effort. In r²SCAN+rVV10, 76 bound states moved by 0.06 eV on average (5% of the binding), and three were lower by 0.2 to 0.9 eV. 126 reactions' tops moved by 0.15 eV (13% of their mean distance from the gas's level): 12 were lower by 0.2 to 1.3 eV, and 14 higher by 0.2 to 1.0. So the fastest rate at 250 °C moved over a hundredfold on 17 of 75 faces. Both searches share their potentials and their rules for sites, and can miss the same path. These are calculated steps on ideal slabs, and no forecast of whether or where a film grows, even where the methods agree. A rule that we built on such steps called 22 of 50 published cases of selective deposition rightly (44%), where always saying “no selectivity” gets 25."], "members": [{"member": "bare Mo(110)", "r²SCAN+rVV10": -0.62, "rev-vdW-DF2": -0.5, "optB88-vdW": -0.71}, {"member": "bare TiN(100)", "r²SCAN+rVV10": -0.51, "rev-vdW-DF2": -0.4, "optB88-vdW": -0.6}, {"member": "bare W(110)", "r²SCAN+rVV10": -0.55, "rev-vdW-DF2": -0.35, "optB88-vdW": -0.61}], "agreement": {"margin": 0.1, "all methods": {"on_each_member's_sign": {"agree": 3, "disagree": 0}, "on_each_pair's_order": {"agree": 0, "disagree": 0, "too_close_to_tell": 3}}, "rev-vdW-DF2 against r²SCAN+rVV10": {"on_each_member's_sign": {"agree": 3, "disagree": 0}, "on_each_pair's_order": {"agree": 0, "disagree": 0, "too_close_to_tell": 3}, "mean_difference": 0.143, "mean_absolute_difference_as_percent_of_the_mean_size": 25.6, "mean_absolute_difference_in_changes_between_members_as_percent_of_their_mean_size": null}, "optB88-vdW against r²SCAN+rVV10": {"on_each_member's_sign": {"agree": 3, "disagree": 0}, "on_each_pair's_order": {"agree": 1, "disagree": 0, "too_close_to_tell": 2}, "mean_difference": -0.08, "mean_absolute_difference_as_percent_of_the_mean_size": 14.3, "mean_absolute_difference_in_changes_between_members_as_percent_of_their_mean_size": null}}}, {"quantity": "the energy of the fastest reaction's top on the full layer, from the reactants, in eV"}, {"quantity": "the whole precursor's adsorption energy on the layer with one molecule missing, in eV", "methods_and_checks": ["Plane-wave PAW DFT on slabs in the DFT code. Learned potentials proposed the structures, r²SCAN+rVV10 converged them, and any other method is a single point on those. Energies have no zero-point terms. Each member has the fastest of its searched reactions, by transition-state theory at 250 °C and 10 Pa, so the sort can change along the series. A product can fall back until its by-product leaves, or until a further step uses it up, which is assumed to take a second. An H atom that splits off an arriving molecule on a metal is assumed not to return. The layer is one packing in a small periodic cell, on an ideal slab, and a missing molecule repeats in every cell. A real layer has a range of gaps, and boundaries and dirt, and can spread aside to make room. A co-reactant can also change it, as by hydrolysing a silane's remaining ligands. So these numbers don't say whether a real film grows. No barrier in a layer has been checked against a measurement. Forty cases on layers were searched again, from another seed and with twice the effort. In r²SCAN+rVV10, 76 bound states moved by 0.06 eV on average (5% of the binding), and three were lower by 0.2 to 0.9 eV. 126 reactions' tops moved by 0.15 eV (13% of their mean distance from the gas's level): 12 were lower by 0.2 to 1.3 eV, and 14 higher by 0.2 to 1.0. So the fastest rate at 250 °C moved over a hundredfold on 17 of 75 faces. Both searches share their potentials and their rules for sites, and can miss the same path. These are calculated steps on ideal slabs, and no forecast of whether or where a film grows, even where the methods agree. A rule that we built on such steps called 22 of 50 published cases of selective deposition rightly (44%), where always saying “no selectivity” gets 25."], "members": [{"member": "bare Mo(110)", "r²SCAN+rVV10": -5.54, "rev-vdW-DF2": -5.01, "optB88-vdW": -4.8}, {"member": "bare TiN(100)", "r²SCAN+rVV10": -1.69, "rev-vdW-DF2": -1.16, "optB88-vdW": -1.54}, {"member": "bare W(110)", "r²SCAN+rVV10": -5.28, "rev-vdW-DF2": -4.72, "optB88-vdW": -4.51}], "agreement": {"margin": 0.1, "all methods": {"on_each_member's_sign": {"agree": 3, "disagree": 0}, "on_each_pair's_order": {"agree": 3, "disagree": 0}}, "rev-vdW-DF2 against r²SCAN+rVV10": {"on_each_member's_sign": {"agree": 3, "disagree": 0}, "on_each_pair's_order": {"agree": 3, "disagree": 0}, "mean_difference": 0.54, "mean_absolute_difference_as_percent_of_the_mean_size": 12.9, "mean_absolute_difference_in_changes_between_members_as_percent_of_their_mean_size": 0.8}, "optB88-vdW against r²SCAN+rVV10": {"on_each_member's_sign": {"agree": 3, "disagree": 0}, "on_each_pair's_order": {"agree": 3, "disagree": 0}, "mean_difference": 0.553, "mean_absolute_difference_as_percent_of_the_mean_size": 13.3, "mean_absolute_difference_in_changes_between_members_as_percent_of_their_mean_size": 16.1}}}]}